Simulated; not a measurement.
{"series": "Clusters of 3 W atoms", "what_changes": "the substrate", "about": "These values are gathered from the members' own records, and the series may have further members that aren't given here. A pair of members is compared in the methods that have both. The methods disagree on it if two put it in opposite orders, each by more than any stated margin, and it's otherwise too close to tell if one is within that margin. Signs are counted likewise. A percentage is null where the mean size is within the margin. Agreement between methods doesn't show that they're right.", "quantities": [{"quantity": "binding per atom, against lone adatoms, in eV", "methods_and_checks": ["Slab DFT in our DFT code, on the lowest flat and heaped clusters that a search with learned potentials and DFT found. Each semilocal method relaxed those, and any hybrid's or VASP's values are single points. A positive binding is a gain. One that breaks or much stretches a bond of the slab counts as reacted, and is used only where no other was found, or where most clusters react. A cluster is heaped if an atom sits on top of others, or stands over 1.2 Å above one and clearly further from the slab, so an upright one counts. Any other is called flat, and can be tilted, puckered or even three-dimensional. Either may be a saddle. This method missed our own marks against measurements. In r²SCAN+rVV10, dimers' binding on metals had a median error of 47% (0.09 eV; always guessing the measured median gives 34%), too strong in 6 of 14, with the right sign in 10 of 11 changes over 0.1 eV. Lone atoms' binding, nearly all on metals, had a median error of 26% (0.53 eV; always guessing the measured median gives 15%), too strong in 21 of 26, with the right sign in 48 of 62 changes over 0.1 eV. Whether the flat cluster of six is the lower gave the observed wetting in 50 of 59 pairs, and wrongly said 'wets' in 9 and 'does not wet' in 0, while guessing that metals alone are wetted gets 50. No nitride, silica or passivated face was among these. The search can miss a form's lowest cluster, and the slab, its mesh or a sheet's cell can be too small. A search of twice the effort from another seed, on 25 random pairs whose surface mostly stays intact, ended over 0.1 eV lower for 8 of 129 structures and as much higher for 1 (by at most 1.2 eV, or 11% of that one's binding against free atoms). It found 6 forms that the first hadn't, and missed 3. With a denser mesh (and a metal one layer thicker) or a wider sheet, the binding per atom of 12 clusters of four against free atoms moved by at most 0.09 eV (2%). Heaped less flat moved by at most 0.11 eV (10% of its mean size), but for one case whose new search missed the lowest heap, by 2.0 eV."], "members": [{"member": "4H-SiC(0001), with one H on each top Si atom", "note": "The surface reacts, and a lower structure may well have been missed.", "r²SCAN+rVV10": 1.98, "PBEsol": 1.75, "rev-vdW-DF2": 1.97}, {"member": "Ag(111)", "note": "A reacted structure lies 1.2 eV lower in r²SCAN+rVV10. Its own record lists doubts.", "r²SCAN+rVV10": 2.4, "RPBE": 2.52, "PBEsol": 2.95}, {"member": "Al(111)", "note": "Its own record lists doubts.", "r²SCAN+rVV10": 1.82, "RPBE": 1.63, "PBEsol": 1.79}, {"member": "Cu(100)", "r²SCAN+rVV10": 2.0, "RPBE": 2.06, "PBEsol": 2.26}, {"member": "Cu(111)", "r²SCAN+rVV10": 2.24, "RPBE": 2.31, "PBEsol": 2.68}, {"member": "Ge(100)-(2×1), with one H on each dimer atom", "note": "The surface reacts, and a lower structure may well have been missed.", "r²SCAN+rVV10": 0.88, "PBEsol": 0.62, "rev-vdW-DF2": 0.71}, {"member": "Ir(111)", "r²SCAN+rVV10": 0.26, "RPBE": 0.21, "PBEsol": 0.3}, {"member": "Mo(110)", "r²SCAN+rVV10": 0.37, "RPBE": 0.33, "PBEsol": 0.41}, {"member": "Mo(110), with half a layer of O in threefold hollows (2×1)", "note": "In RPBE its lone adatom is another, from a wider search. The surface reacts, and a lower structure may well have been missed.", "r²SCAN+rVV10": 1.24, "RPBE": 1.11, "PBEsol": 1.23}, {"member": "Pt(111)", "note": "Its own record lists doubts.", "r²SCAN+rVV10": 0.31, "RPBE": 0.23, "PBEsol": 0.41}, {"member": "Rh(111)", "note": "Its own record lists doubts.", "PBEsol": 0.28, "r²SCAN+rVV10": 0.28, "RPBE": 0.22}, {"member": "Ru(0001)", "r²SCAN+rVV10": -0.02, "RPBE": -0.03, "PBEsol": 0.02}, {"member": "Ru(0001), with a full layer of H in fcc hollows", "note": "The surface reacts, and a lower structure may well have been missed.", "r²SCAN+rVV10": 1.32, "RPBE": 1.27, "PBEsol": 1.48}, {"member": "Ru(0001), with a quarter layer of O in hcp hollows (2×2)", "note": "The surface reacts, and a lower structure may well have been missed.", "r²SCAN+rVV10": 1.01, "RPBE": 0.54, "PBEsol": 0.96}, {"member": "Si(100)-(2×1), with one Cl on each dimer atom", "note": "In r²SCAN+rVV10 the lone adatom has sunk into the surface, while 3 of the 3 atoms of the cluster that the energies use lie over 1.5 Å higher. So its bindings against lone adatoms include the cost of bringing those up, and don't say how atoms bind when they meet on top of the surface. The surface reacts, and a lower structure may well have been missed.", "r²SCAN+rVV10": 1.16, "PBEsol": 0.89, "rev-vdW-DF2": 1.29}, {"member": "Si(100)-(2×1), with one H on each dimer atom", "note": "In r²SCAN+rVV10 the lone adatom has sunk into the surface, while 2 of the 3 atoms of the cluster that the energies use lie over 1.5 Å higher. So its bindings against lone adatoms include the cost of bringing those up, and don't say how atoms bind when they meet on top of the surface. The surface reacts, and a lower structure may well have been missed.", "r²SCAN+rVV10": 0.84, "PBEsol": 0.75, "rev-vdW-DF2": 0.99}, {"member": "Si(100)-(2×1), with one OH and one H on each dimer, and every OH on the same side of the row", "note": "In r²SCAN+rVV10 the lone adatom has sunk into the surface, while 3 of the 3 atoms of the cluster that the energies use lie over 1.5 Å higher. So its bindings against lone adatoms include the cost of bringing those up, and don't say how atoms bind when they meet on top of the surface. The surface reacts, and a lower structure may well have been missed.", "r²SCAN+rVV10": 0.45, "PBEsol": 0.19, "rev-vdW-DF2": 0.56}, {"member": "Si(111), with one H on each top Si atom", "note": "The surface reacts, and a lower structure may well have been missed.", "r²SCAN+rVV10": 0.77, "PBEsol": 0.41, "rev-vdW-DF2": 0.75}, {"member": "Ta(110)", "r²SCAN+rVV10": 0.47, "RPBE": 0.39, "PBEsol": 0.51}, {"member": "Ti(0001)", "note": "A reacted structure lies 0.9 eV lower in PBEsol. Its own record lists doubts.", "PBEsol": 0.77, "r²SCAN+rVV10": 0.96, "RPBE": 0.77}, {"member": "TiN(111), with a full layer of F in the places of the next N", "note": "A reacted structure lies 6.0 eV lower in r²SCAN+rVV10. Its own record lists doubts.", "r²SCAN+rVV10": 2.87, "RPBE": 3.1, "PBEsol": 3.85}, {"member": "TiN(111), with a full layer of NH in the places of the next N", "note": "A reacted structure lies 4.0 eV lower in r²SCAN+rVV10. Its own record lists doubts.", "r²SCAN+rVV10": 0.71, "RPBE": 0.71, "PBEsol": 0.5}, {"member": "TiN(111), with a full layer of O in the places of the next N", "note": "A reacted structure lies 2.6 eV lower in r²SCAN+rVV10. Its own record lists doubts.", "r²SCAN+rVV10": 0.65, "RPBE": 0.68, "PBEsol": 0.45}, {"member": "TiN(111), with a full layer of O in the places of the next N, and H on one O in three", "note": "Its flat form's atoms differ in height by 1.2 Å, so that form isn't a level layer. A reacted structure lies 3.4 eV lower in r²SCAN+rVV10. Its own record lists doubts.", "r²SCAN+rVV10": 1.43, "PBEsol": 1.15}, {"member": "W(110)", "r²SCAN+rVV10": 0.23, "RPBE": 0.2, "PBEsol": 0.3}, {"member": "W(110), with half a layer of O in threefold hollows (2×1)", "note": "The surface reacts, and a lower structure may well have been missed.", "r²SCAN+rVV10": 1.34, "RPBE": 1.16, "PBEsol": 1.26}, {"member": "a free monolayer of MoS₂, with one top S in 16 missing", "note": "The lone adatom sits in the cell's one vacancy, so a binding against lone adatoms or smaller clusters sets one cluster on one vacancy against parts that each have their own. It's far weaker than the binding of an atom that arrives over the perfect sheet, and a negative value doesn't mean that the atoms repel. Its flat form's atoms differ in height by 1.2 Å, so that form isn't a level layer. A reacted structure lies 2.7 eV lower in r²SCAN+rVV10. Its own record lists doubts.", "r²SCAN+rVV10": 0.36, "PBEsol": 0.52, "rev-vdW-DF2": 0.5}, {"member": "bare AlN(10-10)", "r²SCAN+rVV10": 1.87, "PBEsol": 2.03, "rev-vdW-DF2": 2.02}, {"member": "bare C54-TiSi₂(001)", "note": "A reacted structure lies 3.3 eV lower in r²SCAN+rVV10. Its own record lists doubts.", "r²SCAN+rVV10": 1.06, "RPBE": 1.01, "PBEsol": 1.07}, {"member": "bare CoSi₂(111), ending in a Si–Co–Si trilayer", "note": "A reacted structure lies 1.7 eV lower in r²SCAN+rVV10. Its own record lists doubts.", "r²SCAN+rVV10": -0.94, "RPBE": -0.73}, {"member": "bare GaAs(110)", "note": "The surface reacts, and a lower structure may well have been missed.", "r²SCAN+rVV10": 0.9, "PBEsol": 0.72, "rev-vdW-DF2": 0.75}, {"member": "bare GaN(10-10)", "note": "Its own record lists doubts.", "r²SCAN+rVV10": 1.01, "PBEsol": 1.06, "rev-vdW-DF2": 0.85}, {"member": "bare Ge(100), with buckled dimers (p(2×2))", "note": "The cluster that the energies use lies wholly beneath the slab's top layer, so they say nothing of how the metal binds to this surface or wets it. In PBEsol a structure is from another search. The surface reacts, and a lower structure may well have been missed.", "r²SCAN+rVV10": 0.29, "PBEsol": 0.04, "rev-vdW-DF2": 0.21}, {"member": "bare InP(110)", "note": "The cluster that the energies use lies wholly beneath the slab's top layer, so they say nothing of how the metal binds to this surface or wets it. The surface reacts, and a lower structure may well have been missed.", "r²SCAN+rVV10": 0.96, "PBEsol": 0.91, "rev-vdW-DF2": 0.93}, {"member": "bare IrO₂(110)", "note": "A reacted structure lies 4.7 eV lower in r²SCAN+rVV10. Its own record lists doubts.", "r²SCAN+rVV10": 0.27}, {"member": "bare MgO(100)", "note": "Its flat form's atoms differ in height by 0.8 Å, so that form isn't a level layer. Its own record lists doubts.", "r²SCAN+rVV10": 2.44, "PBEsol": 3.03, "rev-vdW-DF2": 2.8}, {"member": "bare NiAl(110)", "r²SCAN+rVV10": 1.46, "RPBE": 1.54}, {"member": "bare NiSi(010), in the setting Pnma, whose b is the shortest axis", "note": "The surface reacts, and a lower structure may well have been missed.", "r²SCAN+rVV10": 0.56, "RPBE": 0.59}, {"member": "bare RuAl(110)", "note": "Its own record lists doubts.", "PBEsol": 0.15, "r²SCAN+rVV10": 0.2, "RPBE": 0.25}, {"member": "bare RuO₂(110)", "note": "The surface reacts, and a lower structure may well have been missed.", "PBEsol": -0.52, "r²SCAN+rVV10": -0.99, "RPBE": -0.29}, {"member": "bare Si(100), with buckled dimers (p(2×2))", "note": "Its flat form's atoms differ in height by 1.8 Å, so that form isn't a level layer. A reacted structure lies 0.5 eV lower in r²SCAN+rVV10. Its own record lists doubts.", "r²SCAN+rVV10": 0.27, "PBEsol": 0.2}, {"member": "bare TaC(100)", "r²SCAN+rVV10": 1.52, "RPBE": 1.46, "PBEsol": 1.6}, {"member": "bare TiC(100)", "note": "A reacted structure lies 0.4 eV lower in r²SCAN+rVV10. Its own record lists doubts.", "r²SCAN+rVV10": 0.62, "RPBE": 0.65, "PBEsol": 0.71}, {"member": "bare TiN(100)", "r²SCAN+rVV10": 1.79, "RPBE": 1.75, "PBEsol": 1.92}, {"member": "bare TiN(111), ending in Ti", "note": "Its own record lists doubts.", "PBEsol": 1.1, "r²SCAN+rVV10": 1.07, "RPBE": 1.03}, {"member": "bare WC(0001), ending in W", "r²SCAN+rVV10": 0.38, "RPBE": 0.35, "PBEsol": 0.44}, {"member": "bare ZrN(100)", "r²SCAN+rVV10": 1.28, "RPBE": 1.28, "PBEsol": 1.43}, {"member": "bare bixbyite In₂O₃(111)", "note": "The surface reacts, and a lower structure may well have been missed.", "r²SCAN+rVV10": -1.29, "PBEsol": -1.55, "rev-vdW-DF2": -1.6}, {"member": "bare cubic TaN(100), distorted", "note": "A reacted structure lies 0.6 eV lower in PBEsol. Its own record lists doubts.", "PBEsol": 1.41, "r²SCAN+rVV10": 1.34, "RPBE": 1.26}, {"member": "bare hexagonal La₂O₃(0001)", "r²SCAN+rVV10": 2.39, "PBEsol": 2.21, "rev-vdW-DF2": 2.26}, {"member": "bare monoclinic HfO₂(-111)", "note": "Its flat form's atoms differ in height by 0.8 Å, so that form isn't a level layer. Its own record lists doubts.", "r²SCAN+rVV10": 2.34, "PBEsol": 2.59, "rev-vdW-DF2": 2.53}, {"member": "bare monoclinic WO₃(001)", "note": "In r²SCAN+rVV10 the lone adatom has sunk into the surface, while 1 of the 3 atoms of the cluster that the energies use lies over 1.5 Å higher. So its bindings against lone adatoms include the cost of bringing those up, and don't say how atoms bind when they meet on top of the surface. Its flat form's atoms differ in height by 1.0 Å, so that form isn't a level layer. A reacted structure lies 1.2 eV lower in r²SCAN+rVV10. Its own record lists doubts.", "r²SCAN+rVV10": -0.53, "PBEsol": -0.45, "rev-vdW-DF2": -0.35}, {"member": "bare monoclinic ZrO₂(-111)", "note": "A reacted structure lies 0.3 eV lower in r²SCAN+rVV10. Its own record lists doubts.", "r²SCAN+rVV10": 2.21, "PBEsol": 2.16, "rev-vdW-DF2": 2.18}, {"member": "bare rutile TiO₂(110)", "note": "A reacted structure lies 0.6 eV lower in r²SCAN+rVV10. Its own record lists doubts.", "r²SCAN+rVV10": 1.16, "PBEsol": 1.34, "rev-vdW-DF2": 1.24}, {"member": "bare tetragonal W₂N(001), of the β-Mo₂N type", "note": "A reacted structure lies 2.8 eV lower in PBEsol. Its own record lists doubts.", "PBEsol": 0.64, "r²SCAN+rVV10": 0.7, "RPBE": 0.58}, {"member": "bare wurtzite ZnO(10-10)", "note": "A reacted structure lies 3.3 eV lower in r²SCAN+rVV10. Its own record lists doubts.", "r²SCAN+rVV10": 2.11, "PBEsol": 2.82, "rev-vdW-DF2": 2.52}, {"member": "bare α-Al₂O₃(0001)", "note": "Its flat form's atoms differ in height by 1.6 Å, so that form isn't a level layer. Its own record lists doubts.", "r²SCAN+rVV10": 2.31, "PBEsol": 2.87}, {"member": "bare α-MoO₃(010)", "note": "Its flat form's atoms differ in height by 1.7 Å, so that form isn't a level layer. A reacted structure lies 0.5 eV lower in r²SCAN+rVV10. Its own record lists doubts.", "r²SCAN+rVV10": -0.35}, {"member": "bare β-Mo₂N(001)", "note": "Its own record lists doubts.", "PBEsol": 0.56, "r²SCAN+rVV10": 0.69, "RPBE": 0.64}, {"member": "bare β-Si₃N₄(0001)", "note": "Its heaped form reaches 1.5 Å deeper than the flat one, into the surface or a hollow of it, and so isn't a mound on top. Its own record lists doubts.", "r²SCAN+rVV10": 0.13, "PBEsol": 0.19, "rev-vdW-DF2": 0.24}, {"member": "bare θ-TaN(0001), ending in Ta", "note": "Its own record lists doubts.", "PBEsol": 0.59, "r²SCAN+rVV10": 0.5, "RPBE": 0.47}, {"member": "chlorinated monoclinic HfO₂(-111), with 2.3 terminal Cl and 6.9 bridging Cl per nm²", "note": "The surface reacts, and a lower structure may well have been missed.", "r²SCAN+rVV10": 1.38, "PBEsol": 1.27, "rev-vdW-DF2": 1.35}, {"member": "fluorinated α-Al₂O₃(0001), with 15.3 bridging F per nm²", "note": "Its flat form's atoms differ in height by 1.2 Å, so that form isn't a level layer.", "r²SCAN+rVV10": 2.7, "PBEsol": 3.75, "rev-vdW-DF2": 3.56}, {"member": "graphene", "note": "In PBEsol its lone adatom is another, from a wider search.", "r²SCAN+rVV10": 2.76, "PBEsol": 3.31, "rev-vdW-DF2": 3.41}, {"member": "hydroxylated monoclinic HfO₂(-111), with 2.3 terminal OH and 2.3 bridging OH per nm²", "note": "A reacted structure lies 0.3 eV lower in r²SCAN+rVV10. Its own record lists doubts.", "r²SCAN+rVV10": 2.02, "rev-vdW-DF2": 2.27}, {"member": "hydroxylated α-Al₂O₃(0001), with 15.3 bridging OH per nm²", "note": "Its flat form's atoms differ in height by 1.1 Å, so that form isn't a level layer. A reacted structure lies 1.9 eV lower in r²SCAN+rVV10. Its own record lists doubts.", "r²SCAN+rVV10": 2.65, "PBEsol": 3.32, "rev-vdW-DF2": 3.05}, {"member": "monolayer 1T-HfS₂", "note": "A reacted structure lies 3.2 eV lower in r²SCAN+rVV10. Its own record lists doubts.", "r²SCAN+rVV10": 0.25, "PBEsol": 0.12, "rev-vdW-DF2": 0.26}, {"member": "monolayer 1T-PtSe₂", "note": "The lone adatom has reacted with the surface and this cluster hasn't, so its bindings against lone adatoms include the cost of undoing that, and don't say how atoms bind when they meet on the intact surface. Its flat form's atoms differ in height by 1.7 Å, so that form isn't a level layer. A reacted structure lies 7.5 eV lower in r²SCAN+rVV10. Its own record lists doubts.", "r²SCAN+rVV10": -2.27, "rev-vdW-DF2": -2.06}, {"member": "monolayer 1T-SnS₂", "note": "The surface reacts, and a lower structure may well have been missed.", "r²SCAN+rVV10": 0.77, "PBEsol": 0.73, "rev-vdW-DF2": 0.72}, {"member": "monolayer MoSe₂", "note": "Its flat form's atoms differ in height by 1.0 Å, so that form isn't a level layer. A reacted structure lies 2.1 eV lower in r²SCAN+rVV10. Its own record lists doubts.", "r²SCAN+rVV10": 2.11}, {"member": "monolayer MoS₂", "note": "A reacted structure lies 3.1 eV lower in r²SCAN+rVV10. Its own record lists doubts.", "r²SCAN+rVV10": 2.02}, {"member": "monolayer MoTe₂", "note": "In r²SCAN+rVV10 the lone adatom has sunk into the surface, while 3 of the 3 atoms of the cluster that the energies use lie over 1.5 Å higher. So its bindings against lone adatoms include the cost of bringing those up, and don't say how atoms bind when they meet on top of the surface. Its flat form's atoms differ in height by 1.0 Å, so that form isn't a level layer. A reacted structure lies 8.5 eV lower in r²SCAN+rVV10. Its own record lists doubts.", "r²SCAN+rVV10": -1.23, "PBEsol": -0.82, "rev-vdW-DF2": -0.89}, {"member": "monolayer WSe₂", "note": "Its own record lists doubts.", "r²SCAN+rVV10": 2.36}, {"member": "monolayer WS₂", "note": "Its flat form's atoms differ in height by 1.0 Å, so that form isn't a level layer. A reacted structure lies 1.5 eV lower in r²SCAN+rVV10. Its own record lists doubts."}, {"member": "monolayer h-BN", "PBEsol": 3.93, "rev-vdW-DF2": 3.6}, {"member": "α-cristobalite SiO₂(101) with 2.4 OSiMe₃ and 2.4 OH per nm²", "note": "Its flat form's atoms differ in height by 1.4 Å, so that form isn't a level layer. A reacted structure lies 3.8 eV lower in r²SCAN+rVV10. Its own record lists doubts.", "r²SCAN+rVV10": 2.81, "rev-vdW-DF2": 3.55}, {"member": "α-cristobalite SiO₂(101) with 4.9 Cl per nm²", "note": "A reacted structure lies 3.3 eV lower in r²SCAN+rVV10. Its own record lists doubts.", "PBEsol": 3.79, "rev-vdW-DF2": 3.51}, {"member": "α-cristobalite SiO₂(101) with 4.9 F per nm²", "note": "Its flat form's atoms differ in height by 1.1 Å, so that form isn't a level layer. A reacted structure lies 1.8 eV lower in r²SCAN+rVV10. Its own record lists doubts.", "PBEsol": 4.04}, {"member": "α-cristobalite SiO₂(101) with 4.9 NH₂ per nm²", "note": "A reacted structure lies 0.5 eV lower in r²SCAN+rVV10. Its own record lists doubts.", "r²SCAN+rVV10": 2.64, "PBEsol": 3.28, "rev-vdW-DF2": 3.13}, {"member": "α-cristobalite SiO₂(101) with 4.9 Si–CH₃ per nm²", "note": "Its flat form's atoms differ in height by 1.1 Å, so that form isn't a level layer. A reacted structure lies 1.5 eV lower in r²SCAN+rVV10. Its own record lists doubts.", "r²SCAN+rVV10": 2.72, "PBEsol": 3.8, "rev-vdW-DF2": 3.56}, {"member": "α-cristobalite SiO₂(101) with 4.9 Si–H per nm²", "note": "A reacted structure lies 3.8 eV lower in r²SCAN+rVV10. Its own record lists doubts.", "r²SCAN+rVV10": 2.62, "rev-vdW-DF2": 3.4}, {"member": "α-cristobalite SiO₂(101) with 4.9 single silanols per nm²", "note": "Its flat form's atoms differ in height by 1.2 Å, so that form isn't a level layer. A reacted structure lies 4.4 eV lower in r²SCAN+rVV10. In PBEsol and rev-vdW-DF2 a structure is from another search. Its own record lists doubts.", "r²SCAN+rVV10": 2.82, "rev-vdW-DF2": 3.51}, {"member": "β-Si₃N₄(10-10) with 4.5 NH₂ and 4.5 NH per nm²", "note": "Its flat form's atoms differ in height by 1.2 Å, so that form isn't a level layer. A reacted structure lies 0.4 eV lower in r²SCAN+rVV10. Its own record lists doubts.", "r²SCAN+rVV10": 2.79, "PBEsol": 3.67, "rev-vdW-DF2": 3.35}, {"member": "θ-TaN(0001), with a full layer of NH in the places of the next N", "note": "A reacted structure lies 4.9 eV lower in PBEsol. Its own record lists doubts.", "PBEsol": 0.8, "r²SCAN+rVV10": 0.66, "RPBE": 0.86}]}, {"quantity": "energy per atom over the bulk metal, in eV"}, {"quantity": "heaped less flat, for the whole cluster (positive if flat is lower), in eV"}]}